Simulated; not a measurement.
{"property": "energy of a planar fault", "host": "SiC", "host_structure": "zinc-blende", "fault": "antiphase boundary on (1 1 0)", "condition": "10×10²⁰ free holes per cm³", "series": ["The antiphase boundary on (1 1 0) in zinc-blende SiC, by free carriers"], "definition": "The energy is the excess over the perfect crystal, for each unit of the fault's area. The two elements change places across the boundary, so that as built like atoms bond, as many of each. As it relaxed, its two sides moved 0.3 Å sideways from the ideal structure's. The carriers have a uniform background of opposite charge in place of dopants, in the neutral crystal's lattice. The smearing weakens their binding, and a deep level can draw only on the carriers of this short cell.", "method": "r²SCAN, with plane waves and PAW, in a periodic cell of 76 atoms with no vacuum, and two boundaries in its 59 Å. Its structure was searched for in the unstrained neutral crystal. The learned potential PET-MAD relaxed 4 shaken starts, and 4 in cells doubled in the plane. r²SCAN relaxed the ideal structure, the potential's lowest and a shake of the best, with the atoms and the cell's third vector free. No atom was added or removed. The best was then shaken and relaxed again with the free carriers, so a quite different form that this favours would be missed. The plane waves faded out smoothly about a cutoff of 390 eV, with Gaussian smearing of 0.1 eV, and energies are taken to zero width. It was relaxed on 17×12×1 k-points, and its energy is on 33×23×2. The DFT code's search for lower electronic states ran on each final structure, and included magnetic ones. HSE06, PBEsol and LDA repeated it as single points on r²SCAN's structures, at 390, 390 and 390 eV. The structures were scaled by 1.000 for PBEsol and 0.994 for LDA, which brings the pure host to that functional's own volume. HSE06 took the coarser mesh, and its energies add r²SCAN's change from that to the finer one. There is no spin–orbit coupling, and no vibration or temperature. Neighbours are listed out to 2.30 Å, or to 1.22 times the nearest one's distance if that is more.", "known_errors": "Boundaries of this sort haven't been checked against measurements. Cells half as long again moved 14 faults' energies by 1.2 mJ/m² (0.5%) on average, and at most by 9 (2.5%). A search with about three times the starts changed none of 19 boundaries drawn at random. The effect of strain or of carriers hasn't been checked against measurements.", "fault_energy_mJ_per_m2": {"r2SCAN": 1991, "HSE06": 1861, "PBEsol": 1748, "LDA": 1800}, "agreement": "The methods agree on the sign. They span 243, or 13% of their mean size.", "at_the_fault_r2SCAN": {"energy_for_each_cell_of_the_plane_meV": 1667.6, "area_of_that_cell_ang2": 13.42, "on_the_coarser_mesh_mJ_per_m2": 1992, "expansion_along_the_normal_ang": 0.063, "nearest_inequivalent_atoms": [{"element": "Si", "height_ang": -5.43, "neighbours_ang": "1 C at 1.877, 2 C at 1.884, 1 C at 1.915"}, {"element": "C", "height_ang": -5.43, "neighbours_ang": "1 Si at 1.867, 2 Si at 1.884, 1 Si at 1.896"}, {"element": "Si", "height_ang": -3.91, "neighbours_ang": "1 C at 1.867, 3 C at 1.885"}, {"element": "C", "height_ang": -3.86, "neighbours_ang": "3 Si at 1.884, 1 Si at 1.915"}, {"element": "C", "height_ang": -2.37, "neighbours_ang": "1 Si at 1.857, 2 Si at 1.882, 1 Si at 1.888"}, {"element": "Si", "height_ang": -2.33, "neighbours_ang": "3 C at 1.882, 1 C at 1.951"}, {"element": "Si", "height_ang": -0.88, "neighbours_ang": "1 C at 1.857, 2 C at 1.889, 1 Si at 2.291"}, {"element": "C", "height_ang": -0.72, "neighbours_ang": "1 C at 1.606, 2 Si at 1.889, 1 Si at 1.951"}]}, "perfect_crystal_r2SCAN": {"space_group": "F-43m (216)", "unstrained_cell_to_which_the_indices_refer": {"a_ang": 4.356, "b_ang": 4.356, "c_ang": 4.356, "alpha": 90.0, "beta": 90.0, "gamma": 90.0}, "bulk_modulus_at_fixed_shape_and_sites_GPa": 227, "unstrained_gap_eV": 1.72, "atoms": [{"element": "Si", "neighbours_ang": "4 C at 1.886", "bader_charge_e": 2.89}, {"element": "C", "neighbours_ang": "4 Si at 1.886", "bader_charge_e": -2.87}]}, "structure_r2SCAN": {"space_group": "Pmma (51)", "cell_ang": [[3.08, 0.0, 0.0], [0.0, 4.356, 0.0], [0.0, 0.0, 58.654]], "atoms_ang": ["Si 1.541 2.348 0.706", "C 0.000 3.437 0.709", "Si 0.000 0.170 2.245", "C 1.541 1.259 2.249", "Si 1.541 2.349 3.781", "C 0.000 3.437 3.791", "Si 0.000 0.171 5.321", "C 1.541 1.258 5.329", "Si 1.541 2.349 6.853", "C 0.000 3.436 6.876", "Si 0.000 0.173 8.400", "C 1.541 1.258 8.404", "Si 1.541 2.351 9.917", "C 0.000 3.435 9.972", "Si 0.000 0.181 11.498", "C 1.541 1.263 11.459", "Si 1.541 2.367 12.952", "C 0.000 3.448 13.116", "C 0.000 -0.179 14.547", "Si 1.541 0.901 14.712", "C 1.541 2.006 16.205", "Si 0.000 3.087 16.165", "C 0.000 -0.167 17.691", "Si 1.541 0.917 17.747", "C 1.541 2.010 19.260", "Si 0.000 3.095 19.263", "C 0.000 -0.168 20.788", "Si 1.541 0.919 20.810", "C 1.541 2.010 22.335", "Si 0.000 3.097 22.342", "C 0.000 -0.168 23.872", "Si 1.541 0.920 23.882", "C 1.541 2.009 25.414", "Si 0.000 3.098 25.418", "C 0.000 -0.169 26.954", "Si 1.541 0.920 26.957", "C 1.541 2.009 28.495", "Si 0.000 3.099 28.495", "C 0.000 -0.169 30.036", "Si 1.541 0.920 30.034", "C 1.541 2.009 31.576", "Si 0.000 3.098 31.572", "C 0.000 -0.168 33.118", "Si 1.541 0.920 33.108", "C 1.541 2.010 34.656", "Si 0.000 3.097 34.648", "C 0.000 -0.168 36.203", "Si 1.541 0.919 36.180", "C 1.541 2.010 37.731", "Si 0.000 3.095 37.727", "C 0.000 -0.167 39.299", "Si 1.541 0.917 39.244", "C 1.541 2.006 40.786", "Si 0.000 3.087 40.825", "C 0.000 -0.179 42.444", "Si 1.541 0.901 42.279", "Si 1.541 2.367 44.039", "C 0.000 3.448 43.874", "Si 0.000 0.181 45.492", "C 1.541 1.263 45.532", "Si 1.541 2.351 47.074", "C 0.000 3.435 47.018", "Si 0.000 0.173 48.590", "C 1.541 1.258 48.587", "Si 1.541 2.349 50.137", "C 0.000 3.436 50.115", "Si 0.000 0.171 51.669", "C 1.541 1.258 51.662", "Si 1.541 2.349 53.209", "C 0.000 3.437 53.199", "Si 0.000 0.170 54.745", "C 1.541 1.259 54.741", "Si 1.541 2.348 56.284", "C 0.000 3.437 56.281", "Si 0.000 0.170 57.822", "C 1.541 1.259 57.822"]}, "notes_on_the_results": {"doubts": ["In HSE06 the DFT code warned of excitonic_instability. That is a numerical caution on a cell with little or no gap, and not a finding."]}, "run_times": ["r²SCAN relaxation of the perfect crystal, in the DFT code (2 atoms): 8 s on 8 vCPUs (AMD EPYC).", "a search of a boundary's structures on the learned potential PET-MAD (76 atoms): 56 s on 16 vCPUs (AMD EPYC).", "r²SCAN relaxation of a fault, with single points of it and of the perfect crystal, in the DFT code (76 atoms): 662 s on 16 vCPUs (AMD EPYC).", "r²SCAN relaxation of a fault under its strain or carriers, with single points of it and of the perfect crystal, in the DFT code, in which at least one calculation stopped for want of memory (76 atoms): 2,006 s on 16 vCPUs (Intel Xeon).", "HSE06 single points on r²SCAN's structures, in the DFT code (76 atoms): 1,510 s on 32 vCPUs (Intel Xeon).", "PBEsol search for the perfect crystal's volume, in the DFT code (2 atoms): 3 s on 8 vCPUs (AMD EPYC).", "PBEsol single points on r²SCAN's structures, in the DFT code (76 atoms): 125 s on 32 vCPUs (AMD EPYC).", "PBEsol single points on r²SCAN's structures, in the DFT code (76 atoms): 295 s on 16 vCPUs (Intel Xeon).", "LDA search for the perfect crystal's volume, in the DFT code (2 atoms): 4 s on 8 vCPUs (AMD EPYC).", "LDA single points on r²SCAN's structures, in the DFT code (76 atoms): 242 s on 32 vCPUs (Intel Xeon).", "LDA single points on r²SCAN's structures, in the DFT code (76 atoms): 202 s on 16 vCPUs (AMD EPYC)."]}